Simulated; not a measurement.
{"formula": "ScHfPt", "space_group": "Pnma", "property": "Bader charges", "method": {"name": "r²SCAN, with Bader's analysis of the density", "program": "our DFT code", "known_error": "In our tests on over 100 crystals, our DFT code's and VASP's mean charges of an element differed by 0.01 e in the median, and by about 0.3 e at most, in perchlorates, where our DFT code's match a calculation with all the electrons."}, "notes": ["A Bader charge is not an oxidation state: in a salt it's usually smaller, and in an alloy it also counts how the atoms share the space.", "Our own script averages the atoms' charges, and gives any maximum of the density on a bond between two like atoms of a non-metal or metalloid to those atoms.", "Electrons between the atoms, as in an electride, count as an atom's unless the density has a maximum there.", "The values leave out spin–orbit coupling."], "structure": {"cell": {"a": 6.654, "b": 4.595, "c": 8.03}, "sites": [["Sc", "4c", 0.0143, 0.25, 0.1797], ["Hf", "4c", 0.1512, 0.25, 0.5812], ["Pt", "4c", 0.2566, 0.25, 0.9094]], "relaxed_in": "r²SCAN", "starting_structure": "a guess, made by putting other elements into another crystal's structure, and relaxing or resizing it with learned potentials"}, "values": {"mean_charges_e": {"Sc": 1.55, "Hf": 1.48, "Pt": -3.03}, "mean_basin_volumes_Å3": {"Sc": 12.0, "Hf": 15.6, "Pt": 33.8}}, "ground_state": {"method": "r²SCAN", "program": "our DFT code", "energy_above_hull_meV_per_atom": 0, "magnetic_order": "none"}, "run_times": {"this_property": ["Our DFT code, r²SCAN single point with Bader charges (12 atoms, 360 k-points): 16 s on 16 vCPUs (AMD EPYC)."]}}